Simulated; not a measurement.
{"formula": "BaRh3Si6", "space_group": "Cmcm", "property": "plasma frequency and Fermi velocity", "method": {"name": "r²SCAN", "program": "The DFT code and BoltzTraP2 26.3.1", "known_error": "In our tests on 28 metals, its plasma frequencies missed the measured ones by 13% in the median and were mostly too high, most of all in the magnets Fe and FeSn, at 1.7 and 2.6 times the measured."}, "notes": ["BoltzTraP2 interpolated the bands from 737 irreducible k-points. The sums over the Fermi surface are at 300 K, without spin–orbit coupling. The plasma frequency is Drude's, unscreened. All electrons are taken to have one mean free path λ, which isn't calculated. Correlations that make electrons heavier are left out."], "values": {"plasma_frequency_eV": 2.56, "rms_fermi_velocity_1e5_m_per_s": 3.79, "resistivity_times_mean_free_path_1e-16_ohm_m2": 33.0, "lowest_plasma_frequency_eV": 1.32, "highest_plasma_frequency_eV": 3.61, "resistivity_times_mean_free_path_along_best_axis_1e-16_ohm_m2": 17.2, "resistivity_times_mean_free_path_along_worst_axis_1e-16_ohm_m2": 117}, "structure": {"cell": {"a": 7.207, "b": 23.38, "c": 4.155}, "sites": [["Ba", "4c", 0, 0.0817, 0.25], ["Rh", "4c", 0, 0.5386, 0.25], ["Rh", "8g", 0.2027, 0.711, 0.25], ["Si", "4c", 0, 0.2509, 0.25], ["Si", "4c", 0, 0.6345, 0.25], ["Si", "8g", 0.1678, 0.4359, 0.25], ["Si", "8g", 0.1916, 0.829, 0.25]], "relaxed_in": "r²SCAN", "starting_structure": "a guess, made by putting other elements into another crystal's structure, and relaxing or resizing it with learned potentials"}, "ground_state": {"method": "r²SCAN", "program": "dft", "energy_above_hull_meV_per_atom": 144, "magnetic_order": "none"}, "notes_on_the_results": {"notes": ["The plasma frequency is 3.61 eV along c, 2.21 along a and 1.32 along b, with a root mean square of 2.56. On their own k-mesh, these sums have 0.31 states per eV and atom at the Fermi level.", "The resistivity times λ is 17.2 × 10⁻¹⁶ Ω m² along c, 41.4 along a and 117 along b, with a harmonic mean of 33.0."]}, "run_times": {"this_property": ["r²SCAN single point with band energies, 7 runs (20 atoms, 120 k-points): from 10 s (bands at 56 k-points) to 69 s (bands at 320 k-points) on 16 vCPUs, summing to 4.2 min.", "BoltzTraP2, band interpolation and Boltzmann transport, 4 runs (20 atoms, 8 bands): from 4 s (56 irreducible k-points) to 7 s (737 irreducible k-points) on 4 vCPUs (AMD EPYC), summing to 20 s.", "Together these used 68 vCPU-minutes."]}}